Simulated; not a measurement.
{"formula": "CsRaTaS4", "space_group": "P2_1/m", "property": "Bader charges", "method": {"name": "r²SCAN+rVV10, with Bader's analysis of the density", "program": "our DFT code", "known_error": "In our tests on over 100 crystals, our DFT code's and VASP's mean charges of an element differed by 0.01 e in the median, and by about 0.3 e at most, in perchlorates, where our DFT code's match a calculation with all the electrons."}, "notes": ["Sites are numbered by element in the order of the structure's list, and are given only where an element's atoms differ by 0.05 e or more.", "A Bader charge is not an oxidation state: in a salt it's usually smaller, and in an alloy it also counts how the atoms share the space.", "Our own script averages the atoms' charges, and gives any maximum of the density on a bond between two like atoms of a non-metal or metalloid to those atoms.", "The values leave out spin–orbit coupling.", "The remaining notes are on the crystal's structure and ground state.", "Nearly all the compounds of Ra from which the hull is built are copies of like elements' compounds, so a missing competing phase is likelier than usual.", "The gap in r²SCAN+rVV10 is typically 20 to 30% too narrow, by our tests."], "structure": {"cell": {"a": 6.954, "b": 7.093, "c": 9.838, "beta": 109.74}, "sites": [["Cs", "2e", 0.1612, 0.25, 0.4121], ["Ra", "2e", 0.2826, 0.25, 0.9702], ["Ta", "2e", 0.6764, 0.25, 0.7893], ["S", "2e", 0.8452, 0.25, 0.0339], ["S", "2e", 0.9009, 0.25, 0.6683], ["S", "4f", 0.5305, 0.0052, 0.2614]], "relaxed_in": "r²SCAN+rVV10", "starting_structure": "a guess, made by putting other elements into another crystal's structure, with its cell estimated from like compounds, by learned potentials and a fit to DFT's volumes"}, "values": {"mean_charges_e": {"Cs": 0.84, "Ra": 1.54, "Ta": 2.03, "S": -1.1}, "charges_of_unlike_sites_e": {"S1": -1.16, "S2": -1.1, "S3": -1.08}, "mean_basin_volumes_Å3": {"Cs": 39.2, "Ra": 30.9, "Ta": 14.4, "S": 36.0}}, "ground_state": {"method": "r²SCAN+rVV10", "program": "our DFT code", "energy_above_hull_meV_per_atom": 1, "magnetic_order": "none"}, "run_times": {"this_property": ["Our DFT code, r²SCAN+rVV10 single point with Bader charges (14 atoms, 90 k-points): 22 s on 16 vCPUs (AMD EPYC)."]}}